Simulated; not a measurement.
{"series": "Single impacts of Ar at 50 eV on a free monolayer of h-BN, at 30° from the normal", "what_changes": "the aim, and with it the azimuth", "about": "These values are gathered from the members' own records, and the series may have further members that aren't given here. A pair of members is compared in the methods that have both. The methods disagree on it if two put it in opposite orders, each by more than any stated margin, and it's otherwise too close to tell if one is within that margin. Signs are counted likewise. A percentage is null where the mean size is within the margin. Agreement between methods doesn't show that they're right.", "quantities": [{"quantity": "the share of its energy that the projectile takes away, in %", "methods_and_checks": ["Each value is from one trajectory of a neutral atom into a slab at rest, by Born–Oppenheimer dynamics in VASP in the functional that is named. It hasn't been checked against measurements. The periodic cells are small, which can change what leaves and the damage. Such cells were tested against much larger ones with Ar, on a learned potential. Where either cell lost an atom off its top, both lost as many in about 70%. The counts of broken bonds differed by 28% of their mean. Bonds are judged by distance."], "members": [{"member": "point 1 of an evenly scattered sequence", "note": "In r²SCAN: The Ar is reflected, and keeps 1.10 eV (2.2% of its energy). Knocked out through the back: N. Once relaxed, the slab's remaining atoms are within 0.4 Å of their places, and no bond between them is broken or new. Its own record lists a doubt.", "r²SCAN": 2.2}, {"member": "point 2 of an evenly scattered sequence", "note": "In r²SCAN: The Ar is reflected, and keeps 1.97 eV (3.9% of its energy). Knocked out through the back: B. Once relaxed, the slab's remaining atoms are within 0.5 Å of their places, and no bond between them is broken or new. Its own record lists a doubt.", "r²SCAN": 3.9}]}, {"quantity": "the projectile's greatest depth beneath the host's highest atom, in Å", "methods_and_checks": ["Each value is from one trajectory of a neutral atom into a slab at rest, by Born–Oppenheimer dynamics in VASP in the functional that is named. It hasn't been checked against measurements."], "members": [{"member": "point 1 of an evenly scattered sequence", "note": "Its own record lists a doubt.", "r²SCAN": -0.37}, {"member": "point 2 of an evenly scattered sequence", "note": "Its own record lists a doubt.", "r²SCAN": -0.7}]}, {"quantity": "the greatest kinetic energy of any of the slab's atoms, in eV", "methods_and_checks": ["Each value is from one trajectory of a neutral atom into a slab at rest, by Born–Oppenheimer dynamics in VASP in the functional that is named. It hasn't been checked against measurements."], "members": [{"member": "point 1 of an evenly scattered sequence", "note": "Its own record lists a doubt.", "r²SCAN": 20.52}, {"member": "point 2 of an evenly scattered sequence", "note": "Its own record lists a doubt.", "r²SCAN": 10.82}]}, {"quantity": "the potential energy at the step with the greatest force on the projectile, in eV", "methods_and_checks": ["Single points in VASP on structures from one r²SCAN trajectory for each member, counted from the slab at rest and the projectile far away. All the methods share those structures, and what an impact leaves is partly chance, so their agreement doesn't make a jump between members a trend. No such energy has been checked against a measurement."], "members": [{"member": "point 1 of an evenly scattered sequence", "note": "Its own record lists a doubt.", "r²SCAN": 16.55, "r²SCAN+rVV10": 16.39, "PBEsol": 15.53, "RPBE": 16.68}, {"member": "point 2 of an evenly scattered sequence", "note": "Its own record lists a doubt.", "r²SCAN": 16.86, "r²SCAN+rVV10": 16.71, "PBEsol": 15.89, "RPBE": 17.11}], "agreement": {"margin": 0.2, "all methods": {"on_each_member's_sign": {"agree": 2, "disagree": 0}, "on_each_pair's_order": {"agree": 1, "disagree": 0}}, "r²SCAN+rVV10 against r²SCAN": {"on_each_member's_sign": {"agree": 2, "disagree": 0}, "on_each_pair's_order": {"agree": 1, "disagree": 0}, "mean_difference": -0.155, "mean_absolute_difference_as_percent_of_the_mean_size": 0.9, "mean_absolute_difference_in_changes_between_members_as_percent_of_their_mean_size": 3.2}, "PBEsol against r²SCAN": {"on_each_member's_sign": {"agree": 2, "disagree": 0}, "on_each_pair's_order": {"agree": 1, "disagree": 0}, "mean_difference": -0.995, "mean_absolute_difference_as_percent_of_the_mean_size": 6.0, "mean_absolute_difference_in_changes_between_members_as_percent_of_their_mean_size": 16.1}, "RPBE against r²SCAN": {"on_each_member's_sign": {"agree": 2, "disagree": 0}, "on_each_pair's_order": {"agree": 1, "disagree": 0}, "mean_difference": 0.19, "mean_absolute_difference_as_percent_of_the_mean_size": 1.1, "mean_absolute_difference_in_changes_between_members_as_percent_of_their_mean_size": 38.7}}}, {"quantity": "the lasting energy of the relaxed slab and of all that left it, in eV", "methods_and_checks": ["Single points in VASP on structures from one r²SCAN trajectory for each member, counted from the slab at rest and the projectile far away. All the methods share those structures, and what an impact leaves is partly chance, so their agreement doesn't make a jump between members a trend. No such energy has been checked against a measurement. The periodic cells are small, which can change what leaves and the damage. Such cells were tested against much larger ones with Ar, on a learned potential. Where either cell lost an atom off its top, both lost as many in about 70%. The counts of broken bonds differed by 28% of their mean. Bonds are judged by distance."], "members": [{"member": "point 1 of an evenly scattered sequence", "note": "One k-point couples the damage to its periodic images, so each method's value includes +0.00 eV, by which a shifted 2×2 mesh changes r²SCAN's on the same structures. Its own record lists a doubt.", "r²SCAN": 12.68, "r²SCAN+rVV10": 12.74, "PBEsol": 13.11, "RPBE": 11.95}, {"member": "point 2 of an evenly scattered sequence", "note": "One k-point couples the damage to its periodic images, so each method's value includes +0.00 eV, by which a shifted 2×2 mesh changes r²SCAN's on the same structures. Its own record lists a doubt.", "r²SCAN": 16.34, "r²SCAN+rVV10": 16.43, "PBEsol": 17.03, "RPBE": 15.49}], "agreement": {"margin": 0.3, "all methods": {"on_each_member's_sign": {"agree": 2, "disagree": 0}, "on_each_pair's_order": {"agree": 1, "disagree": 0}}, "r²SCAN+rVV10 against r²SCAN": {"on_each_member's_sign": {"agree": 2, "disagree": 0}, "on_each_pair's_order": {"agree": 1, "disagree": 0}, "mean_difference": 0.075, "mean_absolute_difference_as_percent_of_the_mean_size": 0.5, "mean_absolute_difference_in_changes_between_members_as_percent_of_their_mean_size": 0.8}, "PBEsol against r²SCAN": {"on_each_member's_sign": {"agree": 2, "disagree": 0}, "on_each_pair's_order": {"agree": 1, "disagree": 0}, "mean_difference": 0.56, "mean_absolute_difference_as_percent_of_the_mean_size": 3.9, "mean_absolute_difference_in_changes_between_members_as_percent_of_their_mean_size": 7.1}, "RPBE against r²SCAN": {"on_each_member's_sign": {"agree": 2, "disagree": 0}, "on_each_pair's_order": {"agree": 1, "disagree": 0}, "mean_difference": -0.79, "mean_absolute_difference_as_percent_of_the_mean_size": 5.4, "mean_absolute_difference_in_changes_between_members_as_percent_of_their_mean_size": 3.3}}}]}